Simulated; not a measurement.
{"reaction": "TaH2(CH3O)3 + AlH3 → TaH3(CH3O)2 + AlH2(CH3O)", "what": "Exchange of ligands in the gas: CH3O on Ta changes places with H on the Al of AlH3.", "about": "One reaction of two uncharged molecules in the gas. The first is a precursor for atomic layer or chemical vapour deposition, a fragment of one or the product of its earlier exchanges, and the other a co-reactant, etchant, by-product or radical that it may meet. Such reactions run where doses overlap, and are only analogues of those on a surface. The reaction was listed by rule, so the same pair may react faster in another way, and its molecules may never have been made. Each is taken as a monomer, though some, such as BH3 and many of Al's, dimerise. Formulas show which atoms are joined, and no multiple bonds.", "method": {"program": "PySCF 2.15.1, in Gaussian basis sets with density fitting. Elements beyond Kr have scalar-relativistic core potentials, and lighter ones no relativity.", "search": "The learned potential OrbMol-v2 searched each molecule's shapes, conformers and spins. It sought the path from random guesses with the bonds half made, and by drawing the free molecules together, and followed each saddle down on both sides. Isomers of one complex are taken to interconvert freely.", "structures": "The lowest few forms of each molecule and the lowest path's saddles were relaxed in ωB97X-D3(BJ), in def2-TZVP with def2-SVP on C and H. So were that path's intermediates, and the reactants' complex and the deepest one where the potential binds them by over 34 kJ/mol, in one whole spin. That functional also gave the harmonic vibrations (by finite differences), the dipoles, the Mayer bond orders and the Hirshfeld charges, whose free atoms are spherical, spin-restricted Hartree–Fock ones.", "energies": "Single points on those structures in def2-TZVPD, with no counterpoise correction. ωB97M-V is the main method, and each molecule has the spin that is lowest in it. Open shells are unrestricted, and so is a singlet saddle, pair's complex or molecule with a partly filled d shell, where ωB97X-D3(BJ) finds that lower. Those states were tested for stability only in that functional, from which the others start. The d⁰ molecules of Cr, Ru and Os were tested too, unless a doubt says otherwise, but are taken as open shells only where all four functionals prefer that by 8 kJ/mol or more, since exact exchange favours it. Other singlet molecules are restricted and untested. r²SCAN has no exact exchange, and usually puts barriers too low. Spin–orbit coupling is left out, but for the levels of free O, OH and halogen atoms, which are from separate first-order PBE0 runs in our DFT code.", "CCSD(T)": "On restricted Hartree–Fock orbitals with a frozen core, in def2-TZVPP, plus MP2's change on going to def2-QZVPP. It isn't extrapolated to a complete basis. Transition metals' outer s and p shells, and the d shells of Ga to Br and In to I, are correlated in these valence bases with no counterpoise correction, which overbinds their saddles and complexes (by up to 26 kJ/mol, or 39%, in a few tests in MP2).", "thermal_terms": "Ideal gases at 1 bar, of rigid rotors with unscaled harmonic vibrations, each in one conformer. The entropy of modes under about 100 cm⁻¹ is damped by Grimme's formula. All the methods share these terms.", "rates": "Transition-state theory from the free reactants over each saddle, with Eckart's tunnelling. That is in series with their meeting, as hard spheres 5 Å across, and with the products' parting, by detailed balance with such a meeting (or for a single product, with its falling apart at kT/h). They're forward rates, in the limit of high pressure, with any complex in a steady state. An error of 10 kJ/mol changes one eightfold at 300 °C. The shared entropies' error can be tenfold too, and isn't in the spread."}, "known_errors": ["Against measurements on small molecules, ωB97M-V missed three of our five marks. Its reaction enthalpies are off by 7 kJ/mol on average (8%) in 27 cases with no transition metal, which passed, and by 20 (24%) in 14 with one, which missed. Its 16 rates of abstraction are off threefold on average, which passed. Its 12 other rates are off twentyfold, and their changes between like cases by 106%, which missed. The worst are its only two of transition metals: Ti(NMe2)4 with NH3 is ten million times too slow, for no known reason, and Fe(CO)4 with H2, which changes spin, 20,000 times too fast. Its 20 activation energies are off by 7 kJ/mol (42%), which missed. In that order CCSD(T), which lacks that Ti case, is off by 6%, 16%, elevenfold, eightfold and 21%. Four more cases have no calculated rate. Nearly all the rates are of silanes and germanes, and none is of Mo, W, Ru, Rh or Ir, nor of an exchange between centres, a silylation, an addition to an oxo or a transfer of O.", "In 47 random cases with a rate, most of them small, a separate search from other random starts gave one over ten times higher in 1 (2%), by 300,000 times, and over ten times lower in 2.", "DFT refines only the potential's lowest saddle for a stage, unless that fails. "], "molecules": {"TaH2(CH3O)3": {"spin": "singlet", "reacting_bonds": ["Ta–O 1.88 Å, order 1.15"], "charges_e": ["Ta +0.70"], "dipole_D": 1.47, "symmetry_number": 1}, "AlH3": {"spin": "singlet", "reacting_bonds": ["Al–H 1.59 Å, order 0.95"], "charges_e": ["Al +0.49"], "dipole_D": 0.0, "symmetry_number": 6}, "TaH3(CH3O)2": {"spin": "singlet", "reacting_bonds": ["Ta–H 1.77 Å, order 0.97"], "charges_e": ["Ta +0.59"], "dipole_D": 4.56, "symmetry_number": 2}, "AlH2(CH3O)": {"spin": "singlet", "reacting_bonds": ["Al–O 1.69 Å, order 1.17"], "charges_e": ["Al +0.56"], "dipole_D": 1.04, "symmetry_number": 1}}, "reaction_enthalpy_at_298_K_kJ_mol": {"ωB97M-V": 1.8, "PW6B95-D3(BJ)": 7.7, "PBE0-D3(BJ)": 7.9, "r²SCAN-D4": 16.0, "CCSD(T)": 4.8, "range": "14.2 kJ/mol, of values near zero", "signs": "too near zero to tell"}, "of_which_zero_point_kJ_mol": 2.8, "reaction_entropy_at_298_K_J_mol_K": 28.5, "ωB97M-V_reaction_free_energy_at_1_bar_kJ_mol": {"100 °C": -8.9, "200 °C": -11.9, "300 °C": -14.8, "400 °C": -17.8}, "paths": [{"whole_spin": "singlet", "tries": 104, "path": "The lowest found. A lower one may exist.", "stages": [{"saddle_between": "the reactants' complex and the products' complex, by descents on the potential, whose saddle is like this one", "imaginary_mode_cm-1": "225i", "enthalpy_over_the_free_reactants_at_298_K_kJ_mol": {"ωB97M-V": -109.7, "PW6B95-D3(BJ)": -119.0, "PBE0-D3(BJ)": -116.8, "r²SCAN-D4": -115.5, "CCSD(T)": -117.5, "range": "9.3 kJ/mol, 8% of their mean size", "signs": "agree"}, "of_which_zero_point_kJ_mol": 15.1, "entropy_at_298_K_J_mol_K": -169.0, "parting": ["Ta–O 1.97 Å, order 0.84", "Al–H 1.81 Å, order 0.34"], "forming": ["Ta–H 1.86 Å, order 0.60", "Al–O 2.37 Å, order 0.19"], "other_bonds_between_the_two": ["Ta–Al 2.77 Å, order 0.38", "H–Al 1.69 Å, order 0.51"], "charge_on_the_first_reactants_atoms_e": 0.12, "structure_Å": "Ta 0.00 0.00 0.00; C 0.85 -2.42 -1.92; H 0.24 -3.20 -1.44; H 0.48 -2.25 -2.94; H 1.90 -2.75 -1.97; O 0.77 -1.22 -1.19; C -1.94 1.87 1.56; H -2.91 1.72 1.05; H -2.14 2.07 2.63; H -1.45 2.75 1.12; O -1.13 0.72 1.44; C 1.92 2.22 1.15; H 2.02 3.12 0.51; H 1.22 2.44 1.97; H 2.91 1.98 1.57; O 1.45 1.15 0.38; H -1.75 -0.81 -0.47; H -0.92 0.92 -1.19; Al -2.16 -1.38 1.07; H -3.39 -0.64 1.74; H -0.35 -1.43 1.14; H -2.25 -2.97 1.11"}], "lowest_complexes_found": [{"what": "the products' complex", "enthalpy_over_the_free_reactants_at_298_K_kJ_mol": {"ωB97M-V": -177.5, "PW6B95-D3(BJ)": -166.8, "PBE0-D3(BJ)": -166.2, "r²SCAN-D4": -164.2, "range": "13.3 kJ/mol, 8% of their mean size", "signs": "agree"}, "entropy_at_298_K_J_mol_K": -164.4, "parting": ["Ta–O 2.17 Å, order 0.42", "Al–H 3.60 Å, order 0.00"], "forming": ["Ta–H 1.76 Å, order 1.00", "Al–O 1.82 Å, order 0.69"], "other_bonds_between_the_two": ["O–Al 1.85 Å, order 0.63"], "charge_on_the_first_reactants_atoms_e": 0.09}, {"what": "the reactants' complex", "enthalpy_over_the_free_reactants_at_298_K_kJ_mol": {"ωB97M-V": -144.2, "PW6B95-D3(BJ)": -156.8, "PBE0-D3(BJ)": -155.7, "r²SCAN-D4": -153.7, "range": "12.6 kJ/mol, 8% of their mean size", "signs": "agree"}, "entropy_at_298_K_J_mol_K": -157.2, "parting": ["Ta–O 1.90 Å, order 1.12", "Al–H 1.70 Å, order 0.49"], "forming": ["Ta–H 1.95 Å, order 0.44", "Al–O 3.36 Å, order 0.00"], "other_bonds_between_the_two": ["Ta–Al 2.79 Å, order 0.47", "H–Al 1.70 Å, order 0.49"], "charge_on_the_first_reactants_atoms_e": 0.13}]}], "rates": {"°C": [100, 200, 300, 400], "log10_rate_constant_cm3_per_molecule_and_s": {"ωB97M-V": [-9.4, -9.3, -9.3, -9.3], "PW6B95-D3(BJ)": [-9.5, -9.4, -9.4, -9.3], "PBE0-D3(BJ)": [-9.6, -9.4, -9.4, -9.3], "r²SCAN-D4": [-10.3, -9.9, -9.6, -9.5], "CCSD(T)": [-9.5, -9.4, -9.3, -9.3], "range": [0.9, 0.6, 0.3, 0.2]}, "ωB97M-V_log10_chance_per_collision": [0.0, 0.0, 0.0, 0.0], "ωB97M-V_limited_at_300_°C_by": "the reactants' meeting, so this is only a ceiling, and the need to line up can make the real rate far lower", "ωB97M-V_tunnelling_factor_at_the_highest_saddle": [1.0, 1.0, 1.0, 1.0]}, "doubts": ["Some of these results are doubtful; see the notes after them."], "notes_on_the_results": {"doubts": ["Its highest saddle lies below the free reactants in electronic energy, where transition-state theory overstates the rate. No barrier was sought on the way into the complex before it.", "At 100 °C and 1 bar a complex's free energy in ωB97M-V is 107 kJ/mol under both the free reactants' and the products'. So once collisions have cooled it the pair can be held there, and the products may come far more slowly than this rate, which counts only free reactants."]}, "run_times": ["search over shapes, conformers and spins, with the learned potential OrbMol-v2, 4 runs (4 to 18 atoms): 13 to 61 s each on 4 vCPUs (AMD EPYC, Intel Xeon).", "ωB97X-D3(BJ) relaxations and vibrations, and single points in four functionals, in PySCF, 4 runs (14 to 18 atoms): 307 to 1,922 s each on 8 vCPUs (AMD EPYC, Intel Xeon).", "search for forms with the ligands in other places, with the learned potential OrbMol-v2, 2 runs (14 to 18 atoms): 40 to 74 s each on 4 vCPUs (AMD EPYC).", "ωB97X-D3(BJ) relaxations and vibrations, and single points in four functionals, in PySCF, 2 runs (4 to 8 atoms): 15 to 79 s each on 4 vCPUs (AMD EPYC, Intel Xeon).", "search for a reaction's path, with the learned potential OrbMol-v2 (22 atoms): 649 s on 16 vCPUs (AMD EPYC).", "ωB97X-D3(BJ) saddle search and vibrations, and single points in four functionals, in PySCF (22 atoms): 1,806 s on 8 vCPUs (AMD EPYC).", "ωB97X-D3(BJ) relaxation of a complex, its vibrations, and single points in four functionals, in PySCF, 2 runs (22 atoms): 1,959 to 2,103 s each on 8 vCPUs (AMD EPYC, Intel Xeon).", "CCSD(T) in a triple-zeta basis, and MP2 in that and a quadruple-zeta one, in PySCF, 2 runs (18 to 22 atoms): 2,556 to 9,116 s each on 32 vCPUs (AMD EPYC).", "CCSD(T) in a triple-zeta basis, and MP2 in that and a quadruple-zeta one, in PySCF, 2 runs (4 to 8 atoms): 7 to 126 s each on 4 vCPUs (AMD EPYC, Intel Xeon).", "CCSD(T) in a triple-zeta basis, and MP2 in that and a quadruple-zeta one, in PySCF (14 atoms): 918 s on 16 vCPUs (AMD EPYC)."]}